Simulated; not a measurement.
{"material": "P2₁/c NdS₂(011) on C2/c VS₄(11-1)", "family": "junctions of semiconductors and insulators", "design": {"substrate": "VS4", "film": "NdS2", "fit": 1}, "method": "One abrupt interface between two stoichiometric slabs in vacuum, at 0 K, with the film strained to the substrate. Indices are on the axes of each space group's standard setting. Each crystal was relaxed beforehand in r²SCAN+rVV10 in VASP. The learned potential PET-MAD ranked its faces and endings, and with D3 chose the arrangement, and but for magnetic metals and some other magnets set the film's thinning and inner displacements and each slab's far face, which DFT holds as they are. r²SCAN+rVV10 in our DFT code (PAW, 480 eV, dipole correction) relaxed up to 6 Å on each side of the interface, and the same atoms of each slab alone, for up to three pairs of endings. The values are those of the pair with the highest work of separation less the cost of its two cuts, which is the potential's less what the bare slabs gain in DFT. Band edges are those of the unstrained bulk crystals in HSE06, plus any spin–orbit shift from r²SCAN in VASP, lined up by the atoms' potentials in each slab's middle, and followed to the interface along any field there.", "check_against_measurements": {"summary": "The valence offsets were compared with published measurements on 103 pairs, whatever face was measured, and the conduction offsets on 40, many of them derived from measured gaps. They were 0.91 and 0.93 eV off (root mean square). Half of the valence offsets were within 0.38 eV, but 19 missed by over 1 eV, and the worst by 3.9 eV. Sorted afterwards, those with a face that is said to be made neutral by a partly filled plane, or with a warning of a field, did no better than predicting no change, and those with a gap of over 6 eV were about 1.2 eV off. The work and the dipole are unchecked. About a fifth of the library was added after this comparison: most of its magnets, ordered alloys and semimetals, every crystal of over 24 atoms, and those with Pr, Nd or a noble gas.", "properties": {"valence offset": {"bar": "missed, with a mean error in a change of 0.92 eV, against a bar of 0.35 and 1.76 for predicting no change", "least_change_taken_as_resolved": "0.95 eV"}, "conduction offset": {"bar": "missed, with a mean error in a change of 0.70 eV, against a bar of 0.35 and 1.42 for predicting no change", "least_change_taken_as_resolved": "0.95 eV"}}}, "warnings": ["The 4f electrons of Nd are held in the core, as for a trivalent atom, by pslibrary's PAW files with an added f projector that was set by agreement with VASP.", "In real NdS₂, 4f levels can lie inside this gap, which may then be narrower, and neither code has them.", "Nothing tests how far the two crystals would react in time, or whether this interface could be grown. Other faces, endings or oxygen contents can give very different values."], "substrate": {"formula": "VS4", "space_group": "C2/c", "lattice_lengths_A": [12.632, 10.431, 6.786], "face": "(11-1)", "cells_in_the_ending": 1, "outer_planes_before_relaxing": "S₃, S₂ at 0.6 Å, S₃ at 1.1 Å, V₄ at 1.9 Å", "on_the_relaxed_bare_face": "each element's outermost atom lies at a depth of 0.0 Å for S and 1.9 Å for V", "hse06_gap_eV": 1.56, "r2scan_rvv10_gap_without_spin_orbit_coupling_eV": 1.04, "spin_orbit_coupling_included": false, "bare_ionisation_energy_eV": 5.35, "bare_electron_affinity_eV": 3.8}, "film": {"formula": "NdS2", "space_group": "P2_1/c", "lattice_lengths_A": [8.099, 4.035, 8.038], "face": "(011)", "cells_in_the_ending": 1, "outer_planes_before_relaxing": "NdS, S at 0.6 Å, NdS at 1.0 Å, S at 1.3 Å", "on_the_relaxed_bare_face": "each element's outermost atom lies at a depth of 0.0 Å for S and 0.2 Å for Nd", "note": "The lattice lengths are the unstrained crystal's, and the bare levels the strained film's.", "hse06_gap_eV": 1.02, "r2scan_rvv10_gap_without_spin_orbit_coupling_eV": 0.57, "spin_orbit_coupling_included": true, "bare_ionisation_energy_eV": 4.66, "bare_electron_affinity_eV": 3.65}, "fit": "1 cell of NdS₂(011) on 1 of VS₄(11-1), with [100] along [1-10], in 73.8 Å² and 164 atoms; the film is strained by +2.9% and −1.5% in the plane and −0.4% along its normal", "values": {"valence_offset_eV": 0.83, "conduction_offset_eV": 0.29, "work_of_separation_J_per_m2": 0.5, "shortest_distance_across_A": 2.93, "interface_dipole_eV": 0.14, "alignment": "staggered (type II), with the lower conduction edge in VS₄ and the higher valence edge in NdS₂"}, "standard_errors": {}, "definitions": {"valence_offset_eV": "The film's valence edge less the substrate's.", "conduction_offset_eV": "The film's conduction edge less the substrate's.", "work_of_separation_J_per_m2": "The energy to part the interface into two relaxed slabs, with the film still strained.", "shortest_distance_across_A": "The shortest distance between an atom of the substrate and one of the film.", "interface_dipole_eV": "How far joining raises the film's levels against the substrate's, from where a common vacuum level puts them."}, "search": ["the learned potential PET-MAD, with D3's dispersion, relaxed 32 placings, and has a work of separation of 0.57 J/m² for this one", "VS₄ ends, before relaxing and in one cell of its face, in S₃, S₂ at 0.6 Å, S₃ at 1.1 Å, V₄ at 1.9 Å", "NdS₂ ends, before relaxing and in one cell of its face, in NdS, S at 0.6 Å, NdS at 1.0 Å, S at 1.3 Å", "the potential has no spin, and was given La in place of Nd"], "other_endings": [], "bonding": "shortest distance across 2.93 Å (Nd–S, the film's atom first); contacts within 1.17 times their covalent radii and 0.7 Å of both atoms' shortest: Nd–S 5.4 per nm² at 2.93–3.23 Å", "structure": {"cell_A": [[8.191, 0.0, 0.0], [0.386, 9.016, 0.0], [0.0, 0.0, 60.48]], "symbols": "S S S S S S S S V V V V S S S S S S S S S S S S S S S S V V V V S S S S S S S S S S S S S S S S V V V V S S S S S S S S S S S S S S S S V V V V S S S S S S S S Nd S S Nd S S S S Nd S S Nd Nd S S Nd S S S S Nd S S Nd Nd S S Nd S S S S Nd S S Nd Nd S S Nd S S S S Nd S S Nd Nd S S Nd S S S S Nd S S Nd Nd S S Nd S S S S Nd S S Nd Nd S S Nd S S S S Nd S S Nd", "substrate_atoms": 80, "positions_from_the_learned_potential_A": [[8.23, 4.47, 6.8], [1.7, 1.77, 6.79], [4.49, 8.75, 6.82], [3.17, 3.03, 7.38], [5.24, 5.63, 7.44], [7.13, 3.15, 7.86], [3.03, 7.84, 7.89], [7.68, 7.79, 7.9], [7.26, 5.57, 8.66], [1.18, 3.15, 8.66], [2.95, 1.05, 8.67], [5.44, 7.63, 8.69], [5.03, 5.41, 9.44], [1.48, 5.37, 9.44], [5.19, 1.03, 9.47], [7.47, 7.57, 9.91], [0.95, 1.18, 9.96], [8.23, 4.45, 10.52], [2.45, 2.43, 10.52], [4.46, 8.75, 10.54], [1.91, 7.7, 12.34], [3.53, 5.01, 12.35], [5.95, 3.01, 12.35], [5.02, 6.27, 12.89], [7.11, 8.91, 12.95], [0.79, 6.42, 13.42], [4.52, 2.08, 13.43], [0.98, 2.04, 13.46], [0.93, 8.84, 14.2], [3.04, 6.4, 14.2], [4.82, 4.32, 14.21], [6.93, 1.88, 14.21], [6.88, 8.68, 14.95], [3.34, 8.64, 14.98], [7.07, 4.29, 14.99], [0.75, 1.81, 15.46], [2.84, 4.45, 15.52], [1.91, 7.71, 16.06], [4.33, 5.71, 16.06], [5.95, 3.01, 16.07], [3.46, 1.95, 17.96], [5.47, 8.28, 17.97], [7.89, 6.27, 17.98], [6.57, 0.52, 18.51], [0.47, 3.16, 18.57], [2.34, 0.67, 19.04], [6.46, 5.34, 19.05], [2.92, 5.31, 19.09], [2.48, 3.09, 19.82], [4.59, 0.65, 19.82], [6.76, 7.58, 19.83], [0.67, 5.15, 19.84], [0.24, 2.93, 20.57], [4.89, 2.89, 20.6], [0.82, 7.56, 20.62], [2.68, 5.08, 21.09], [4.78, 7.71, 21.15], [3.46, 1.96, 21.68], [6.27, 8.97, 21.69], [7.89, 6.28, 21.7], [5.37, 5.29, 23.52], [6.97, 2.61, 23.55], [1.13, 0.62, 23.58], [0.27, 3.84, 24.2], [2.31, 6.52, 24.03], [4.2, 3.99, 24.53], [8.26, 8.67, 24.62], [4.7, 8.66, 24.62], [4.27, 6.43, 25.3], [6.44, 3.94, 25.41], [8.16, 1.87, 25.45], [2.48, 8.43, 25.4], [2.05, 6.19, 26.05], [6.76, 6.17, 26.17], [2.21, 1.82, 26.28], [4.51, 8.36, 26.63], [6.1, 1.96, 26.67], [5.18, 5.25, 27.13], [7.59, 3.16, 27.39], [1.07, 0.46, 27.28], [2.14, 6.54, 53.47], [7.68, 6.64, 53.69], [4.6, 2.46, 53.25], [6.98, 4.05, 52.72], [1.63, 3.96, 52.75], [4.6, 8.1, 52.92], [4.63, 6.09, 52.22], [7.65, 1.3, 51.79], [2.38, 1.26, 51.67], [4.62, 3.19, 51.3], [1.75, 7.58, 50.88], [6.99, 7.66, 50.99], [2.37, 4.88, 50.06], [7.61, 4.94, 50.03], [4.45, 0.33, 49.55], [6.86, 2.23, 49.2], [1.59, 2.18, 49.1], [4.71, 6.32, 48.84], [4.62, 4.25, 48.4], [7.83, 8.43, 48.1], [2.56, 8.35, 48.01], [4.53, 1.28, 47.64], [1.69, 5.73, 47.2], [6.96, 5.71, 47.08], [2.32, 3.07, 46.49], [7.59, 3.05, 46.37], [4.75, 7.49, 45.93], [6.72, 0.43, 45.56], [1.45, 0.34, 45.47], [4.66, 4.53, 45.17], [4.55, 2.43, 44.81], [7.75, 6.62, 44.51], [2.49, 6.53, 44.42], [4.84, 8.48, 44.05], [1.61, 3.92, 43.61], [6.88, 3.89, 43.49], [2.25, 1.25, 42.9], [7.52, 1.23, 42.78], [4.68, 5.68, 42.34], [7.03, 7.63, 41.97], [1.76, 7.54, 41.88], [4.58, 2.71, 41.58], [4.47, 0.62, 41.22], [7.68, 4.8, 40.92], [2.41, 4.72, 40.83], [4.76, 6.67, 40.46], [1.53, 2.1, 40.02], [6.8, 2.08, 39.9], [2.55, 8.45, 39.31], [7.82, 8.43, 39.19], [4.6, 3.86, 38.75], [6.95, 5.81, 38.38], [1.68, 5.73, 38.29], [4.5, 0.9, 37.99], [4.78, 7.82, 37.63], [7.6, 2.99, 37.33], [2.33, 2.9, 37.24], [4.68, 4.85, 36.87], [1.46, 0.29, 36.43], [6.73, 0.26, 36.31], [2.48, 6.64, 35.72], [7.75, 6.62, 35.6], [4.52, 2.05, 35.16], [6.87, 4.0, 34.79], [1.6, 3.92, 34.7], [4.8, 8.08, 34.38], [4.71, 6.01, 33.98], [7.45, 1.16, 33.7], [2.19, 1.1, 33.59], [4.6, 3.0, 33.27], [1.8, 7.43, 32.77], [7.05, 7.46, 32.7], [2.41, 4.71, 31.84], [7.67, 4.77, 31.94], [4.42, 0.19, 31.51], [6.73, 2.09, 31.12], [1.42, 2.06, 31.02], [4.8, 6.28, 30.64], [4.76, 4.22, 30.14], [7.78, 8.41, 30.04], [2.44, 8.33, 30.05], [4.45, 0.99, 29.6], [1.79, 5.72, 29.07], [7.25, 5.83, 29.21]], "relaxed_positions_A": [[8.23, 4.47, 6.8], [1.7, 1.77, 6.79], [4.49, 8.75, 6.82], [3.17, 3.03, 7.38], [5.24, 5.63, 7.44], [7.13, 3.15, 7.86], [3.03, 7.84, 7.89], [7.68, 7.79, 7.9], [7.26, 5.57, 8.66], [1.18, 3.15, 8.66], [2.95, 1.05, 8.67], [5.44, 7.63, 8.69], [5.03, 5.41, 9.44], [1.48, 5.37, 9.44], [5.19, 1.03, 9.47], [7.47, 7.57, 9.91], [0.95, 1.18, 9.96], [8.23, 4.45, 10.52], [2.45, 2.43, 10.52], [4.46, 8.75, 10.54], [1.91, 7.7, 12.34], [3.53, 5.01, 12.35], [5.95, 3.01, 12.35], [5.02, 6.27, 12.89], [7.11, 8.91, 12.95], [0.79, 6.42, 13.42], [4.52, 2.08, 13.43], [0.98, 2.04, 13.46], [0.93, 8.84, 14.2], [3.04, 6.4, 14.2], [4.82, 4.32, 14.21], [6.93, 1.88, 14.21], [6.88, 8.68, 14.95], [3.34, 8.64, 14.98], [7.07, 4.29, 14.99], [0.75, 1.81, 15.46], [2.84, 4.45, 15.52], [1.91, 7.71, 16.06], [4.33, 5.71, 16.06], [5.95, 3.01, 16.07], [3.46, 1.95, 17.96], [5.47, 8.28, 17.97], [7.89, 6.27, 17.98], [6.57, 0.52, 18.51], [0.47, 3.16, 18.57], [2.34, 0.67, 19.04], [6.46, 5.34, 19.05], [2.92, 5.31, 19.09], [2.48, 3.09, 19.82], [4.59, 0.65, 19.82], [6.76, 7.58, 19.83], [0.67, 5.15, 19.84], [0.24, 2.93, 20.57], [4.89, 2.89, 20.6], [0.82, 7.56, 20.62], [2.68, 5.08, 21.09], [4.78, 7.71, 21.15], [3.46, 1.96, 21.68], [6.27, 8.97, 21.69], [7.89, 6.28, 21.7], [5.37, 5.27, 23.58], [6.99, 2.59, 23.64], [1.17, 0.61, 23.64], [0.29, 3.84, 24.23], [2.35, 6.51, 24.13], [4.22, 3.98, 24.64], [8.3, 8.67, 24.69], [4.74, 8.63, 24.64], [4.32, 6.42, 25.38], [6.47, 3.96, 25.48], [8.22, 1.87, 25.51], [2.53, 8.45, 25.46], [2.1, 6.22, 26.16], [6.81, 6.21, 26.21], [2.28, 1.82, 26.32], [4.58, 8.39, 26.66], [6.21, 2.0, 26.78], [5.27, 5.29, 27.23], [7.7, 3.23, 27.44], [1.16, 0.49, 27.37], [2.09, 6.49, 53.31], [7.63, 6.6, 53.53], [4.55, 2.41, 53.09], [6.93, 4.01, 52.56], [1.58, 3.92, 52.6], [4.55, 8.05, 52.76], [4.58, 6.04, 52.06], [7.6, 1.25, 51.63], [2.33, 1.22, 51.51], [4.57, 3.15, 51.14], [1.7, 7.54, 50.72], [6.94, 7.62, 50.83], [2.32, 4.84, 49.9], [7.56, 4.9, 49.87], [4.4, 0.29, 49.39], [6.81, 2.19, 49.04], [1.54, 2.13, 48.94], [4.66, 6.27, 48.68], [4.57, 4.21, 48.25], [7.78, 8.39, 47.94], [2.51, 8.31, 47.86], [4.48, 1.24, 47.48], [1.64, 5.69, 47.05], [6.91, 5.66, 46.93], [2.27, 3.03, 46.33], [7.54, 3.0, 46.21], [4.7, 7.45, 45.78], [6.67, 0.38, 45.4], [1.4, 0.3, 45.32], [4.61, 4.48, 45.01], [4.5, 2.39, 44.66], [7.7, 6.57, 44.35], [2.44, 6.49, 44.27], [4.79, 8.44, 43.89], [1.56, 3.87, 43.46], [6.83, 3.85, 43.34], [2.2, 1.21, 42.74], [7.47, 1.19, 42.62], [4.63, 5.64, 42.18], [6.98, 7.58, 41.81], [1.71, 7.5, 41.73], [4.53, 2.67, 41.42], [4.42, 0.58, 41.07], [7.63, 4.76, 40.76], [2.36, 4.68, 40.68], [4.71, 6.63, 40.3], [1.48, 2.06, 39.86], [6.75, 2.03, 39.75], [2.5, 8.41, 39.15], [7.78, 8.39, 39.03], [4.55, 3.82, 38.59], [6.9, 5.77, 38.22], [1.63, 5.69, 38.13], [4.45, 0.86, 37.83], [4.73, 7.78, 37.48], [7.55, 2.94, 37.17], [2.28, 2.86, 37.09], [4.63, 4.81, 36.71], [1.41, 0.24, 36.27], [6.68, 0.22, 36.16], [2.43, 6.6, 35.56], [7.7, 6.57, 35.44], [4.47, 2.01, 35.0], [6.82, 3.96, 34.63], [1.55, 3.87, 34.54], [4.75, 8.08, 34.28], [4.67, 5.98, 33.88], [7.43, 1.12, 33.62], [2.15, 1.08, 33.51], [4.57, 3.01, 33.11], [1.73, 7.4, 32.73], [6.98, 7.43, 32.65], [2.39, 4.69, 31.79], [7.67, 4.75, 31.88], [4.36, 0.14, 31.53], [6.64, 2.05, 31.12], [1.34, 2.05, 30.99], [4.77, 6.25, 30.59], [4.73, 4.18, 30.07], [7.75, 8.4, 30.05], [2.4, 8.31, 30.12], [4.37, 0.95, 29.59], [1.77, 5.75, 29.09], [7.26, 5.82, 29.32]], "largest_force_eV_per_A": 0.046}, "run_times": ["structure search with the learned potential PET-MAD and D3 (164 atoms): 344 s on 16 vCPUs (AMD EPYC).", "r²SCAN+rVV10 potentials and edges of a bulk crystal in our DFT code, 2 runs (12 to 20 atoms): 9 to 10 s each on 16 vCPUs (AMD EPYC).", "HSE06 band edges of a bulk crystal in our DFT code (20 atoms): 15 s on 16 vCPUs (AMD EPYC).", "HSE06 band edges of a bulk crystal in our DFT code (12 atoms): 29 s on 16 vCPUs (AMD EPYC).", "r²SCAN+rVV10 relaxation of a slab in our DFT code, 3 runs (80 to 164 atoms): 49 to 390 s each on 16 vCPUs (Intel Xeon).", "r²SCAN+rVV10 single point of a slab in our DFT code (164 atoms): 176 s on 60 vCPUs (Intel Xeon).", "r²SCAN+rVV10 single point of a slab in our DFT code, 2 runs (80 to 84 atoms): 54 to 119 s each on 16 vCPUs (Intel Xeon)."]}